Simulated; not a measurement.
{"subject": "Segregation of C to the Σ11 (332)[1-10] symmetric tilt boundary of Mo (bcc)", "series": ["Guests at the Σ11 (332)[1-10] symmetric tilt boundary of Mo (bcc), in which the guest changes", "C at the grain boundaries of Mo (bcc), in which the boundary changes", "C at the Σ11 (332)[1-10] symmetric tilt boundary of bcc metals, in which the host changes"], "method": "Plane-wave PAW r²SCAN, at a cutoff of 450 eV, with no spin–orbit coupling, zero-point energy or entropy. The periodic cell has 152 sites and one guest for every 0.93 nm² of the boundary, 10.3 Å from its images. Its size is fixed, and its second boundary, whose atoms are held, is 13.0 Å away. The learned potential PET-MAD proposed forms at the boundary from 119 starts. r²SCAN relaxed 14 of those forms, mostly the likeliest to be lowest. The perfect crystal, in a cell of 128 sites, was searched likewise. The starts had the guest both on sites and in holes, and an atom that it replaces goes to the perfect crystal. A guest beside a vacancy wasn't tried, and a large one may lie lower there. Relaxations ran to 0.015 eV/Å, looser than the program's default, on 4 k-points with a Gaussian smearing of 0.25 eV. Each energy is a single point on 24 k-points, at a smearing of 0.15 eV, with a search for lower electronic states, extrapolated to no smearing. In those the program solves a few k-points and interpolates to the rest, which isn't its default, and the search's trials take a coarser mesh. The other cells' meshes are about as dense. The other methods are such single points on r²SCAN's lowest structures, scaled to their own volume of Mo: PBEsol (390 eV, lengths × 0.9932) and RPBE (390 eV, lengths × 1.008). Neighbours are an element's atoms up to 1.25 times as far as its nearest. A segregation energy is a form's energy less that of the guest's lowest form in the perfect crystal, so a negative one means that the boundary binds it. Whether the guest would dissolve or precipitate isn't tested.", "known_errors": "In our tests on 14 cases in metals, twice the area moved the lowest segregation energy by 0.04 eV on average (6% of the mean size, and at most 0.20 eV), and the change in the work of separation by 0.05 eV on average (5% of the mean size, and at most 0.39 eV). Harder searches on other potentials found a form over 0.05 eV lower, in the bulk or at the boundary, in none of 40 random cases, and on the faces in 1 of 40.", "lab_check": "This sort missed its lab check, of segregation energies in metals. Differences between guests' enthalpies in one metal were off by 0.43 eV, or 139% of their measured size. The median of three of our higher-energy boundaries stood for a polycrystal. Ours is the lowest site's energy at 0 K, while a measurement is made hot, and averages over many sites.", "clean_boundary": {"method": "r²SCAN", "crystal": "bcc", "sigma": 11, "disorientation_deg": 50.48, "energy_J_m2": 1.934, "excess_volume_A": 0.22, "work_of_separation_J_m2": 4.58, "roomiest_hole_radius_A": 2.0, "roomiest_hole_radius_in_the_bulk_A": 1.76, "repeat_in_coincidence_cells": 1, "found_by": "A search of 5,443 trials on interatomic potentials, ranked by the learned PET-MAD, varied the grains' slide, the boundary's number of atoms and its repeat, at the crystal's composition. r²SCAN relaxed the lowest candidates, and this is the lowest of those that ended soundly, or the simplest that ties with it. Another form lies within 3% of its energy."}, "in_the_perfect_crystal": [{"form": "interstitial", "r²SCAN": {"nearest_site_of_the_clean_cell_A": 1.58, "guest_to_neighbours_A": {"Mo": [1.94, 1.94, 2.18, 2.18, 2.18, 2.18]}, "guest_Voronoi_volume_A3": 9.2, "largest_move_of_the_host_A": 0.37, "guest_Bader_charge_e": -1.55}}, {"form": "in place of Mo", "r²SCAN": {"site_without_the_guest": {"neighbours": "14 Mo at a mean 2.91 Å", "Voronoi_volume_A3": 15.6}, "guest_off_that_site_A": 1.31, "guest_to_neighbours_A": {"Mo": [2.12, 2.12, 2.12, 2.12, 2.12]}, "guest_Voronoi_volume_A3": 13.0, "largest_move_of_the_host_A": 0.28, "guest_Bader_charge_e": -1.35, "above_the_lowest_eV": 1.39}}], "at_the_boundary": [{"form": "interstitial, 0.7 Å from the plane", "such_places_per_nm2": 17.18, "r²SCAN": {"nearest_site_of_the_clean_cell_A": 1.89, "guest_to_neighbours_A": {"Mo": [2.07, 2.1, 2.11, 2.13, 2.16, 2.16]}, "guest_Voronoi_volume_A3": 9.9, "largest_move_of_the_host_A": 0.21, "guest_Bader_charge_e": -1.53, "segregation_energy_eV": -2.14}}, {"form": "interstitial, 2.0 Å from the plane", "such_places_per_nm2": 17.18, "r²SCAN": {"nearest_site_of_the_clean_cell_A": 1.47, "guest_to_neighbours_A": {"Mo": [2.06, 2.09, 2.11, 2.13, 2.14, 2.17]}, "guest_Voronoi_volume_A3": 9.9, "largest_move_of_the_host_A": 0.71, "guest_Bader_charge_e": -1.54, "segregation_energy_eV": -1.89}}, {"form": "interstitial, 0.6 Å from the plane", "such_places_per_nm2": 8.59, "r²SCAN": {"nearest_site_of_the_clean_cell_A": 1.57, "guest_to_neighbours_A": {"Mo": [2.02, 2.05, 2.06, 2.08, 2.08]}, "guest_Voronoi_volume_A3": 11.0, "largest_move_of_the_host_A": 0.46, "guest_Bader_charge_e": -1.39, "segregation_energy_eV": -1.78}}, {"form": "interstitial, 1.9 Å from the plane", "such_places_per_nm2": 8.59, "r²SCAN": {"nearest_site_of_the_clean_cell_A": 1.49, "guest_to_neighbours_A": {"Mo": [2.03, 2.06, 2.06, 2.09, 2.09]}, "guest_Voronoi_volume_A3": 11.1, "largest_move_of_the_host_A": 0.71, "guest_Bader_charge_e": -1.39, "segregation_energy_eV": -1.55}}, {"form": "interstitial, 3.3 Å from the plane", "such_places_per_nm2": 17.18, "r²SCAN": {"nearest_site_of_the_clean_cell_A": 1.36, "guest_to_neighbours_A": {"Mo": [2.06, 2.09, 2.13, 2.13, 2.17, 2.2]}, "guest_Voronoi_volume_A3": 10.1, "largest_move_of_the_host_A": 0.98, "guest_Bader_charge_e": -1.52, "segregation_energy_eV": -1.39}}, {"form": "interstitial, 2.9 Å from the plane", "such_places_per_nm2": 8.59, "r²SCAN": {"nearest_site_of_the_clean_cell_A": 1.25, "guest_to_neighbours_A": {"Mo": [2.06, 2.07, 2.17, 2.17, 2.23, 2.24]}, "guest_Voronoi_volume_A3": 10.3, "largest_move_of_the_host_A": 0.94, "guest_Bader_charge_e": -1.5, "segregation_energy_eV": -0.89}}, {"form": "interstitial, 1.1 Å from the plane", "such_places_per_nm2": 8.59, "r²SCAN": {"nearest_site_of_the_clean_cell_A": 1.47, "guest_to_neighbours_A": {"Mo": [1.94, 1.98, 2.11, 2.16, 2.21, 2.21]}, "guest_Voronoi_volume_A3": 9.3, "largest_move_of_the_host_A": 0.48, "guest_Bader_charge_e": -1.55, "segregation_energy_eV": -0.49}}, {"form": "interstitial, 2.5 Å from the plane", "such_places_per_nm2": 8.59, "r²SCAN": {"nearest_site_of_the_clean_cell_A": 1.37, "guest_to_neighbours_A": {"Mo": [1.95, 1.99, 2.08, 2.14, 2.2, 2.2]}, "guest_Voronoi_volume_A3": 9.2, "largest_move_of_the_host_A": 0.63, "guest_Bader_charge_e": -1.56, "segregation_energy_eV": -0.47}}, {"form": "interstitial, 2.7 Å from the plane", "such_places_per_nm2": 17.18, "r²SCAN": {"nearest_site_of_the_clean_cell_A": 1.41, "guest_to_neighbours_A": {"Mo": [1.96, 1.97, 2.12, 2.17, 2.21, 2.26]}, "guest_Voronoi_volume_A3": 9.5, "largest_move_of_the_host_A": 0.55, "guest_Bader_charge_e": -1.55, "segregation_energy_eV": -0.4}}, {"form": "in place of Mo, 0.7 Å from the plane", "such_places_per_nm2": 8.59, "r²SCAN": {"site_without_the_guest": {"neighbours": "12 Mo at a mean 2.84 Å", "Voronoi_volume_A3": 15.6}, "guest_off_that_site_A": 1.06, "guest_to_neighbours_A": {"Mo": [2.09, 2.1, 2.2, 2.26, 2.26, 2.27]}, "guest_Voronoi_volume_A3": 11.7, "largest_move_of_the_host_A": 0.44, "guest_Bader_charge_e": -1.46, "segregation_energy_eV": -0.4}}, {"form": "off its site, 0.8 Å from the plane, with one Mo site left empty 1.6 Å away", "such_places_per_nm2": 8.59, "r²SCAN": {"site_without_the_guest": {"neighbours": "12 Mo at a mean 2.83 Å", "Voronoi_volume_A3": 15.5}, "guest_off_that_site_A": 1.65, "guest_to_neighbours_A": {"Mo": [2.03, 2.04, 2.08, 2.08, 2.18]}, "guest_Voronoi_volume_A3": 12.2, "largest_move_of_the_host_A": 0.39, "guest_Bader_charge_e": -1.42, "segregation_energy_eV": -0.37}}, {"form": "interstitial, 4.0 Å from the plane", "such_places_per_nm2": 17.18, "r²SCAN": {"nearest_site_of_the_clean_cell_A": 1.49, "guest_to_neighbours_A": {"Mo": [1.96, 1.97, 2.14, 2.14, 2.2, 2.23]}, "guest_Voronoi_volume_A3": 9.3, "largest_move_of_the_host_A": 0.58, "guest_Bader_charge_e": -1.56, "segregation_energy_eV": -0.19}}, {"form": "off its site, 2.2 Å from the plane, with one Mo site (the tightest) left empty 1.5 Å away", "such_places_per_nm2": 8.59, "r²SCAN": {"site_without_the_guest": {"neighbours": "12 Mo at a mean 2.85 Å", "Voronoi_volume_A3": 15.3}, "guest_off_that_site_A": 1.54, "guest_to_neighbours_A": {"Mo": [2.04, 2.05, 2.06, 2.07, 2.18]}, "guest_Voronoi_volume_A3": 12.1, "largest_move_of_the_host_A": 0.57, "guest_Bader_charge_e": -1.42, "segregation_energy_eV": -0.15}}], "lowest_form": {"segregation_energy_eV": {"r²SCAN": -2.14, "PBEsol": -2.15, "RPBE": -1.98}, "agreement": "The methods agree on the sign. In r²SCAN, PBEsol and RPBE the boundary binds the guest. They span 0.17 eV, or 8% of the largest."}, "cohesion": {"method": "The cell is parted at the weakest cut that was found for the clean boundary (others may be as weak) by 13 Å of vacuum, with a dipole correction, and relaxed. The change in the work of separation is the guest's energy on the faces less that in its lowest form at the boundary (Rice and Wang's measure), so a positive one strengthens it and a negative one embrittles it. This is ideal brittle parting, with no plasticity, and it matters only as far as the guest gathers there. r²SCAN relaxed 9 of the potential's forms on the faces.", "lab_check": "This sort passed its lab check, of the sign of a guest's effect on cohesion in metals. Most of those measurements are loose, and the size of the change is unchecked.", "with_the_guest_in_its_lowest_form_on_or_just_under_either_face": {"form": "in place of Mo, 0.3 Å beneath the outermost plane of a face, though open to the vacuum", "r²SCAN": {"site_without_the_guest": {"neighbours": "7 Mo at a mean 2.78 Å"}, "guest_off_that_site_A": 1.21, "guest_to_neighbours_A": {"Mo": [2.08, 2.09, 2.1, 2.15]}, "largest_move_of_the_host_A": 0.24, "guest_Bader_charge_e": -1.32, "change_in_work_function_eV": -0.02, "segregation_energy_eV": -1.46}, "change_in_work_of_separation_eV_per_guest": {"r²SCAN": 0.69, "PBEsol": 0.79, "RPBE": 0.59}, "at_this_coverage": {"r²SCAN": {"J_m2": 0.12, "percent_of_the_clean_work": 2.6}}, "agreement": "The methods agree on the sign. In r²SCAN, PBEsol and RPBE it raises the work of separation of the boundary. They span 0.20 eV, or 25% of the largest."}, "with_the_guest_left_where_that_cut_finds_it": {"form": "added, in the outermost plane of a face", "r²SCAN": {"guest_to_neighbours_A": {"Mo": [2.06, 2.11, 2.12, 2.15]}, "largest_move_of_the_host_A": 0.28, "guest_Bader_charge_e": -1.28, "change_in_work_function_eV": 0.09, "segregation_energy_eV": -1.36}, "change_in_work_of_separation_eV_per_guest": {"r²SCAN": 0.78, "PBEsol": 0.87, "RPBE": 0.74}, "at_this_coverage": {"r²SCAN": {"J_m2": 0.13, "percent_of_the_clean_work": 2.9}}, "agreement": "The methods agree on the sign. In r²SCAN, PBEsol and RPBE it raises the work of this parting, which isn't the easiest. They span 0.13 eV, or 15% of the largest."}}, "structure": {"about": "The lowest form at the boundary, relaxed in r²SCAN, in Å, from the guest outwards. The boundary is normal to z.", "cell": [[8.912, 5.225, 0.0], [-8.912, 5.225, 0.0], [0.0, 0.0, 25.967]], "atoms": "C 0.00 0.00 0.00; Mo -0.93 0.59 -1.75; Mo 1.50 -0.67 1.30; Mo -0.88 0.81 1.74; Mo 1.39 -0.87 -1.35; Mo -0.89 -1.95 0.29; Mo 1.27 1.75 -0.03; Mo -0.91 3.27 0.30; Mo -3.16 -0.60 1.19; Mo -3.15 -0.83 -1.34; Mo 1.35 2.03 -2.57; Mo -3.10 1.78 -0.03; Mo -0.87 -1.55 3.12; Mo 1.35 2.27 2.48; Mo 1.34 -3.45 -0.03; Mo -0.88 -1.77 -3.16; Mo 3.57 0.59 -1.67; Mo 1.35 -0.10 3.84; Mo 3.59 0.84 1.77; Mo 1.34 -0.33 -3.86; Mo 1.35 -2.98 2.49; Mo 3.60 -2.07 0.26; Mo 1.33 -3.21 -2.57; Mo -3.15 2.04 -2.56; Mo -3.11 2.28 2.47; Mo -0.90 1.09 -4.49; Mo -0.88 1.31 4.47; Mo -0.90 3.45 -3.14; Mo 1.33 4.38 -1.34; Mo -0.89 -4.39 1.77; Mo -0.88 3.68 3.11; Mo -3.10 -0.11 3.81; Mo -3.10 -2.95 2.47; Mo -3.13 -0.33 -3.86; Mo -0.89 -4.64 -1.63; Mo 3.61 -1.55 3.15; Mo 3.57 -1.77 -3.16; Mo -3.11 -3.19 -2.57; Mo -5.36 0.57 -1.65; Mo -5.34 0.83 1.77; Mo -5.35 -2.05 0.28; Mo 3.57 1.08 -4.48; Mo 1.35 -2.49 5.15; Mo 3.58 1.32 4.47; Mo 1.34 2.52 -5.19; Mo 5.80 -0.58 1.19; Mo -0.88 -1.06 5.82; Mo 1.35 2.75 5.15; Mo 5.78 -0.82 -1.34; Mo -0.88 -3.91 4.47; Mo 1.34 -2.71 -5.19; Mo -0.90 -1.29 -5.83; Mo 5.79 1.78 -0.04; Mo -0.89 -4.15 -4.48; Mo -5.34 -1.54 3.11; Mo -5.35 -1.77 -3.15; Mo -3.10 -2.48 5.14; Mo -3.12 2.51 -5.19; Mo -3.10 2.74 5.15; Mo -3.12 -2.71 -5.19; Mo 1.35 0.37 6.49; Mo 1.34 0.14 -6.52; Mo 3.58 -1.06 5.82; Mo 5.81 -0.10 3.82; Mo 5.80 -0.32 -3.84; Mo 3.57 -1.29 -5.84; Mo -5.35 1.08 -4.49; Mo -5.33 1.31 4.48; Mo -0.89 3.94 -5.83; Mo -3.11 0.37 6.49; Mo -0.88 4.17 5.81; Mo -3.12 0.14 -6.52; Mo -0.89 1.56 -7.19; Mo -0.88 1.80 7.17; Mo -7.57 -0.61 1.17; Mo -5.33 -1.06 5.81; Mo -0.88 -3.42 7.17; Mo -5.35 -1.29 -5.84; Mo -0.89 -3.66 -7.18; Mo 3.56 1.56 -7.18; Mo 1.34 -2.00 7.81; Mo 3.58 1.80 7.16; Mo 1.34 -2.23 -7.85; Mo -7.57 -0.12 3.81; Mo -7.58 -0.33 -3.84; Mo 1.34 2.99 -7.85; Mo 1.34 3.22 7.81; Mo -0.88 -0.57 8.52; Mo -0.89 -0.81 -8.53; Mo -3.11 -2.00 7.81; Mo 5.80 0.37 6.49; Mo 5.79 0.14 -6.51; Mo -3.12 -2.23 -7.86; Mo -3.12 2.99 -7.85; Mo -3.11 3.22 7.81; Mo -5.35 1.57 -7.19; Mo -5.34 1.80 7.17; Mo 3.58 -0.57 8.52; Mo 3.57 -0.81 -8.54; Mo 1.34 0.84 9.15; Mo 1.34 0.62 -9.18; Mo -0.89 4.42 -8.53; Mo -3.11 0.84 9.15; Mo -3.12 0.62 -9.18; Mo -0.88 4.65 8.52; Mo -7.56 0.37 6.49; Mo -7.58 0.14 -6.51; Mo -5.34 -0.57 8.52; Mo -5.35 -0.81 -8.53; Mo -0.89 2.05 -9.89; Mo -0.88 2.29 9.85; Mo 1.34 -4.39 9.15; Mo -0.89 -2.94 9.85; Mo -0.89 -3.18 -9.89; Mo 1.34 -1.51 10.43; Mo 3.57 2.05 -9.89; Mo 3.57 2.29 9.85; Mo 1.34 -1.77 -10.52; Mo 5.80 0.84 9.15; Mo 5.79 0.62 -9.18; Mo 3.57 -2.94 9.85; Mo -3.11 -1.51 10.43; Mo -3.12 -1.77 -10.52; Mo 1.34 3.46 -10.52; Mo 1.34 3.71 10.43; Mo -0.89 -0.33 -11.22; Mo -0.89 -0.06 11.34; Mo -5.34 2.05 -9.89; Mo 3.57 -0.33 -11.22; Mo 1.34 1.35 11.65; Mo 3.57 -0.06 11.34; Mo -7.57 0.62 -9.18; Mo 1.34 1.10 -11.80; Mo 5.80 -1.51 10.43; Mo -3.11 1.35 11.65; Mo 5.80 -1.77 -10.52; Mo -3.11 1.10 -11.80; Mo 1.34 -3.87 11.65; Mo -5.34 -0.33 -11.22; Mo -5.34 -0.06 11.34; Mo 1.34 -4.12 -11.80; Mo -0.89 2.55 -12.71; Mo -0.89 -2.67 -12.71; Mo 5.80 1.35 11.65; Mo 1.34 -1.26 12.95; Mo 5.80 1.10 -11.80; Mo -3.11 -1.26 12.95; Mo 3.57 2.55 -12.71; Mo 3.57 -2.67 -12.71; Mo 1.34 3.96 12.95; Mo 8.02 -0.33 -11.22; Mo 8.03 -0.06 11.34; Mo 5.80 -1.26 12.95"}, "run_times": ["relaxations with the learned potential PET-MAD, which propose the guest's sites, 3 runs (128 to 152 atoms): 76 to 292 s each on 16 vCPUs (AMD EPYC, Intel Xeon).", "r²SCAN relaxation, 29 runs (128 to 153 atoms): 161 to 1,039 s each on 8 vCPUs (AMD EPYC, Intel Xeon).", "r²SCAN single point, with a search for lower electronic states, in the DFT code, 2 runs (128 to 152 atoms): 340 to 1,422 s each on 16 vCPUs (AMD EPYC).", "r²SCAN single point, with a search for lower electronic states, in the DFT code, 18 runs (129 to 153 atoms): 35 to 70 s each on one H200.", "r²SCAN single point, with a search for lower electronic states, in the DFT code (128 atoms): 37 s on one H100.", "PBEsol stresses of the perfect crystal, for its lattice, in the DFT code (1 atoms): 5 s on 16 vCPUs (AMD EPYC).", "PBEsol single point, with a search for lower electronic states, in the DFT code (129 atoms): 225 s on 16 vCPUs (AMD EPYC).", "PBEsol single point, with a search for lower electronic states, in the DFT code, 6 runs (128 to 153 atoms): 23 to 38 s each on one H200.", "RPBE stresses of the perfect crystal, for its lattice, in the DFT code (1 atoms): 4 s on 16 vCPUs (AMD EPYC).", "RPBE single point, with a search for lower electronic states, in the DFT code (129 atoms): 192 s on 16 vCPUs (AMD EPYC).", "RPBE single point, with a search for lower electronic states, in the DFT code, 6 runs (128 to 153 atoms): 22 to 36 s each on one H200.", "r²SCAN relaxation, 12 runs (152 to 153 atoms): 17 to 28 s each on one H200.", "r²SCAN relaxation, 6 runs (151 to 152 atoms): 333 to 1,195 s each on 16 vCPUs (AMD EPYC, Intel Xeon)."]}